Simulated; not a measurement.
{"material": "amorphous Ge₂₁Sb₁₅S₆₄", "family": "chalcogenide glasses", "design": {"Ge": 21, "As": 0, "Sb": 15, "Si": 0, "Ga": 0, "chalcogens": {"S": 100}}, "nominal_atomic_percent": {"Ge": 21, "Sb": 15, "S": 64.0}, "method": "One small cell of this glass, which a learned potential quenched from the melt. r²SCAN-D3 in the DFT code relaxed the atoms without spin, in a cell whose volume the potential had set, and HSE06 was run on the result. A gap lies between a cell's highest filled and lowest empty levels at Γ. The gap without tail states leaves about four orbitals per hundred atoms out of each band. The formation energy is from the elements' crystals, with no correction. The quench is many orders of magnitude faster than any real melt's, and the glass has no hydrogen or pores, so a deposited film may be denser or lighter. This composition may crystallise or unmix when it is really melted. In tests r²SCAN-D3 lowered the potential's resting cells by 20 to 75 meV/atom, so the potential's structures are approximate.", "check_against_measurements": "None of these values has been checked against measurements.", "atoms_in_the_cell": {"Ge": 17, "S": 51, "Sb": 12}, "shows_crystalline_order": false, "formation_energy_ev_per_atom": -0.278, "r2scan_gap_ev": 1.895, "r2scan_gap_without_tail_states_ev": 2.378, "hse06_gap_ev": 2.437, "hse06_gap_without_tail_states_ev": 3.013, "relaxation": {"converged": true, "steps": 9, "energy_change_ev": -0.883, "largest_force_left_ev_per_angstrom": 0.041}, "structure_from_the_learned_potential": {"cubic_cell_side_angstrom": 13.303, "positions_angstrom": {"Ge": [[4.985, 12.875, 6.249], [7.6, 3.62, 10.868], [11.98, 3.721, 2.603], [11.614, 11.522, 11.987], [3.358, 11.679, 0.615], [9.533, 8.609, 13.059], [12.856, 8.394, 12.623], [3.388, 4.042, 3.949], [7.506, 9.96, 10.575], [10.537, 13.157, 3.346], [0.642, 9.38, 7.055], [11.466, 7.31, 2.225], [3.0, 12.615, 3.49], [9.507, 2.668, 0.138], [8.818, 0.03, 11.275], [1.068, 0.224, 11.619], [8.3, 0.485, 5.538]], "S": [[10.533, 0.188, 5.896], [2.413, 2.617, 9.789], [11.647, 7.413, 4.434], [13.169, 10.12, 11.257], [3.975, 9.83, 12.824], [4.294, 6.202, 0.366], [8.094, 2.643, 6.078], [5.599, 4.008, 9.995], [9.157, 9.454, 9.161], [0.944, 2.454, 11.208], [13.294, 11.261, 6.025], [8.175, 0.062, 3.389], [3.411, 6.287, 8.462], [2.075, 5.606, 3.064], [2.357, 9.744, 8.434], [3.98, 2.921, 2.11], [7.026, 12.006, 11.338], [7.47, 8.419, 12.199], [0.288, 2.271, 2.043], [2.106, 2.934, 5.413], [10.248, 5.762, 7.334], [9.829, 3.119, 2.309], [9.173, 0.464, 0.127], [0.872, 12.53, 9.642], [1.623, 7.908, 5.649], [7.027, 6.572, 7.871], [3.147, 0.023, 12.408], [10.034, 10.759, 0.082], [7.478, 3.537, 13.086], [5.136, 1.266, 4.806], [12.222, 8.486, 8.141], [7.121, 12.301, 6.763], [12.708, 5.398, 9.937], [10.594, 10.829, 3.595], [11.345, 3.084, 12.277], [1.724, 11.284, 2.086], [12.774, 13.063, 13.113], [1.355, 7.167, 12.27], [5.744, 9.661, 9.187], [9.302, 7.59, 1.733], [4.799, 12.574, 2.067], [12.063, 3.981, 4.804], [3.694, 11.333, 5.273], [12.78, 8.972, 1.481], [4.219, 0.152, 8.268], [8.316, 1.719, 9.871], [9.082, 5.226, 10.493], [5.196, 4.845, 4.966], [10.991, 7.439, 11.862], [10.603, 12.484, 10.243], [12.312, 5.477, 1.248]], "Sb": [[7.409, 8.967, 7.481], [12.658, 6.113, 7.607], [5.491, 6.503, 9.784], [10.839, 10.923, 5.997], [1.867, 0.866, 8.08], [2.552, 4.505, 0.883], [2.765, 8.077, 0.803], [0.92, 1.152, 4.188], [3.675, 8.236, 7.001], [5.677, 2.979, 6.519], [10.13, 5.508, 4.905], [10.909, 3.706, 9.908]]}}, "structure_relaxed_by_dft": {"cubic_cell_side_angstrom": 13.303, "positions_angstrom": {"Ge": [[4.984, 13.017, 6.282], [7.528, 3.558, 10.936], [12.105, 3.617, 2.573], [11.553, 11.494, 12.014], [3.269, 11.848, 0.549], [9.523, 8.531, 13.073], [12.809, 8.327, 12.638], [3.661, 4.182, 3.707], [7.445, 9.889, 10.63], [10.592, 13.038, 3.567], [0.713, 9.389, 7.057], [11.449, 7.25, 2.284], [3.143, 12.815, 3.34], [9.526, 2.651, 0.128], [8.73, 13.251, 11.329], [0.956, 0.302, 11.617], [8.268, 0.54, 5.631]], "S": [[10.461, 0.119, 6.161], [2.245, 2.568, 9.695], [11.476, 7.304, 4.49], [13.137, 10.1, 11.345], [3.736, 10.096, 12.562], [4.455, 6.453, 0.042], [8.148, 2.677, 6.37], [5.476, 3.841, 10.158], [9.077, 9.447, 9.216], [0.66, 2.449, 10.989], [13.237, 11.28, 6.189], [8.257, 0.189, 3.496], [3.29, 6.147, 8.494], [2.315, 5.731, 2.865], [2.454, 9.828, 8.358], [4.258, 3.073, 1.896], [6.936, 11.929, 11.344], [7.435, 8.389, 12.303], [0.542, 2.331, 1.973], [2.375, 3.137, 5.253], [10.354, 5.599, 7.291], [10.004, 2.919, 2.291], [9.08, 0.456, 0.148], [0.84, 12.515, 9.665], [1.68, 7.978, 5.606], [6.873, 6.352, 7.85], [2.979, 0.343, 12.553], [9.993, 10.715, 0.115], [7.536, 3.62, 13.15], [5.301, 1.34, 4.801], [12.338, 8.39, 8.103], [7.063, 12.356, 6.85], [12.593, 5.31, 9.919], [10.401, 10.683, 3.851], [11.303, 3.253, 12.305], [1.751, 11.46, 2.144], [12.672, 13.09, 13.105], [1.363, 7.188, 12.254], [5.683, 9.493, 9.272], [9.294, 7.548, 1.759], [4.866, 12.663, 1.901], [12.023, 3.724, 4.789], [3.603, 11.621, 5.244], [12.722, 8.908, 1.506], [4.268, 0.325, 8.293], [8.197, 1.633, 9.958], [8.955, 5.074, 10.22], [5.421, 4.978, 4.807], [10.961, 7.349, 11.873], [10.517, 12.444, 10.261], [12.479, 5.469, 1.4]], "Sb": [[7.32, 8.74, 7.582], [12.779, 6.022, 7.582], [5.369, 6.321, 9.837], [10.767, 10.86, 6.185], [1.848, 0.754, 8.051], [2.796, 4.665, 0.669], [2.869, 8.228, 0.66], [1.188, 1.31, 4.136], [3.661, 8.128, 7.06], [5.689, 3.146, 6.463], [10.097, 5.273, 4.916], [10.853, 3.546, 9.864]]}}, "run_times": ["a learned potential's quench at 0.5 K/ps in LAMMPS, 4 melts to a run, 4 runs (400 atoms): 5,657 to 7,859 s each on 4 vCPUs (AMD EPYC).", "a learned potential's quench of 6 small cells in LAMMPS (80 atoms): 270 s on 4 vCPUs (AMD EPYC).", "r²SCAN-D3 relaxation, 6 runs (80 to 81 atoms): 105 to 538 s each on 16 vCPUs (Intel Xeon).", "r²SCAN-D3 single point, 6 runs (80 to 81 atoms): 6 to 13 s each on 16 vCPUs (AMD EPYC, Intel Xeon).", "HSE06 single point, 6 runs (80 to 81 atoms): 17 to 56 s each on 16 vCPUs (AMD EPYC, Intel Xeon)."]}